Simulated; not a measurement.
{"series": "The wires of Pd2Al3 (D513) along [0001]", "what_changes": "the diameter, and with it the cross-section's shape and any surplus element", "about": "These values are gathered from the members' own records, and the series may have further members that aren't given here. A pair of members is compared in the methods that have both. The methods disagree on it if two put it in opposite orders, each by more than any stated margin, and it's otherwise too close to tell if one is within that margin. Signs are counted likewise. A percentage is null where the mean size is within the margin. Agreement between methods doesn't show that they're right.", "quantities": [{"quantity": "the ballistic conductance per area along [0001], in 1/(fΩ m²)", "methods_and_checks": ["Plane-wave DFT in VASP, for perfect, free-standing cuts through the crystal, relaxed in r²SCAN in their shortest repeat, and scaled to each other method's lattice. PBEsol+SOC has spin–orbit coupling. Sizes are nominal. The ballistic conductance counts the open channels at 300 K, and isn't a resistivity. It hasn't been checked against measurements."], "members": [{"member": "0.44 nm, of Al3Pd2", "note": "In r²SCAN and PBEsol+SOC the conductance changes by over half within 0.1 eV of the chemical potential, so a small error in the levels would move it much.", "r²SCAN": 0.577, "PBEsol": 0.645, "RPBE": 0.645, "PBEsol+SOC": 0.629}, {"member": "0.63 nm, of Al6Pd4", "note": "In r²SCAN, PBEsol, RPBE and PBEsol+SOC it has a gap, so only thermal carriers conduct, and their number is very unsure, as these functionals usually underestimate gaps. The work function is then counted from within that gap.", "r²SCAN": 0.0044, "PBEsol": 0.0069, "RPBE": 0.004, "PBEsol+SOC": 0.0076}, {"member": "0.82 nm, of Al10Pd7", "r²SCAN": 0.597, "PBEsol": 0.647, "RPBE": 0.673, "PBEsol+SOC": 0.618}, {"member": "0.97 nm, of Al14Pd10", "r²SCAN": 0.654, "PBEsol": 0.668, "RPBE": 0.673, "PBEsol+SOC": 0.625}, {"member": "1.25 nm, of Al24Pd16", "r²SCAN": 0.493, "PBEsol": 0.5, "RPBE": 0.481, "PBEsol+SOC": 0.498}], "agreement": {"margin": 0.01, "all methods": {"on_each_member's_sign": {"agree": 4, "disagree": 0, "too_close_to_tell": 1}, "on_each_pair's_order": {"agree": 7, "disagree": 1, "too_close_to_tell": 2}}, "PBEsol against r²SCAN": {"on_each_member's_sign": {"agree": 4, "disagree": 0, "too_close_to_tell": 1}, "on_each_pair's_order": {"agree": 9, "disagree": 0, "too_close_to_tell": 1}, "mean_difference": 0.0283, "mean_absolute_difference_as_percent_of_the_mean_size": 6.1, "mean_absolute_difference_in_changes_between_members_as_percent_of_their_mean_size": 12.4}, "RPBE against r²SCAN": {"on_each_member's_sign": {"agree": 4, "disagree": 0, "too_close_to_tell": 1}, "on_each_pair's_order": {"agree": 9, "disagree": 0, "too_close_to_tell": 1}, "mean_difference": 0.0301, "mean_absolute_difference_as_percent_of_the_mean_size": 7.5, "mean_absolute_difference_in_changes_between_members_as_percent_of_their_mean_size": 17.4}, "PBEsol+SOC against r²SCAN": {"on_each_member's_sign": {"agree": 4, "disagree": 0, "too_close_to_tell": 1}, "on_each_pair's_order": {"agree": 7, "disagree": 1, "too_close_to_tell": 2}, "mean_difference": 0.0104, "mean_absolute_difference_as_percent_of_the_mean_size": 4.7, "mean_absolute_difference_in_changes_between_members_as_percent_of_their_mean_size": 12.8}}}, {"quantity": "the excess energy over the bulk and any surplus element, for the nominal surface, in J/m²", "methods_and_checks": ["Plane-wave DFT in VASP, for perfect, free-standing cuts through the crystal, relaxed in r²SCAN in their shortest repeat, and scaled to each other method's lattice. PBEsol+SOC has spin–orbit coupling. Sizes are nominal. The ballistic conductance counts the open channels at 300 K, and isn't a resistivity. It hasn't been checked against measurements."], "members": [{"member": "0.44 nm, of Al3Pd2", "note": "In r²SCAN and PBEsol+SOC the conductance changes by over half within 0.1 eV of the chemical potential, so a small error in the levels would move it much.", "r²SCAN": 1.66, "PBEsol": 1.72, "RPBE": 1.28}, {"member": "0.63 nm, of Al6Pd4", "note": "In r²SCAN, PBEsol, RPBE and PBEsol+SOC it has a gap, so only thermal carriers conduct, and their number is very unsure, as these functionals usually underestimate gaps. The work function is then counted from within that gap.", "r²SCAN": 1.69, "PBEsol": 1.75, "RPBE": 1.31}, {"member": "0.82 nm, of Al10Pd7", "r²SCAN": 1.6, "PBEsol": 1.65, "RPBE": 1.25}, {"member": "0.97 nm, of Al14Pd10", "r²SCAN": 1.51, "PBEsol": 1.56, "RPBE": 1.17}, {"member": "1.25 nm, of Al24Pd16", "r²SCAN": 1.61, "PBEsol": 1.65, "RPBE": 1.27}], "agreement": {"margin": 0.03, "all methods": {"on_each_member's_sign": {"agree": 5, "disagree": 0}, "on_each_pair's_order": {"agree": 6, "disagree": 0, "too_close_to_tell": 4}}, "PBEsol against r²SCAN": {"on_each_member's_sign": {"agree": 5, "disagree": 0}, "on_each_pair's_order": {"agree": 8, "disagree": 0, "too_close_to_tell": 2}, "mean_difference": 0.052, "mean_absolute_difference_as_percent_of_the_mean_size": 3.2, "mean_absolute_difference_in_changes_between_members_as_percent_of_their_mean_size": 11.9}, "RPBE against r²SCAN": {"on_each_member's_sign": {"agree": 5, "disagree": 0}, "on_each_pair's_order": {"agree": 6, "disagree": 0, "too_close_to_tell": 4}, "mean_difference": -0.358, "mean_absolute_difference_as_percent_of_the_mean_size": 22.2, "mean_absolute_difference_in_changes_between_members_as_percent_of_their_mean_size": 28.6}}}]}